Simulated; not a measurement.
{"formula": "AgS", "space_group": "Cmcm", "property": "plasma frequency and Fermi velocity", "method": {"name": "r²SCAN", "program": "The DFT code and BoltzTraP2 26.3.1", "known_error": "In our tests on 28 metals, its plasma frequencies missed the measured ones by 13% in the median and were mostly too high, most of all in the magnets Fe and FeSn, at 1.7 and 2.6 times the measured."}, "notes": ["BoltzTraP2 interpolated the bands from 376 irreducible k-points. The sums over the Fermi surface are at 300 K, without spin–orbit coupling. The plasma frequency is Drude's, unscreened. All electrons are taken to have one mean free path λ, which isn't calculated. Correlations that make electrons heavier are left out."], "structure": {"cell": {"a": 4.138, "b": 7.286, "c": 17.483}, "sites": [["Ag", "4c", 0, 0.0917, 0.25], ["Ag", "8f", 0, 0.1579, 0.606], ["S", "4c", 0, 0.7609, 0.25], ["S", "8f", 0, 0.4935, 0.5589]], "relaxed_in": "r²SCAN", "starting_structure": "a guess, made by putting other elements into another crystal's structure, and relaxing or resizing it with learned potentials"}, "values": {"plasma_frequency_eV": 3.08, "rms_fermi_velocity_1e5_m_per_s": 5.04, "resistivity_times_mean_free_path_1e-16_ohm_m2": 26.7, "lowest_plasma_frequency_eV": 0.9, "highest_plasma_frequency_eV": 3.75, "resistivity_times_mean_free_path_along_best_axis_1e-16_ohm_m2": 17.9, "resistivity_times_mean_free_path_along_worst_axis_1e-16_ohm_m2": 276}, "ground_state": {"method": "r²SCAN", "program": "dft", "energy_above_hull_meV_per_atom": 37, "magnetic_order": "none"}, "notes_on_the_results": {"notes": ["The plasma frequency is 3.75 eV along a, 3.69 along b and 0.90 along c, with a root mean square of 3.08. On their own k-mesh, these sums have 0.31 states per eV and atom at the Fermi level.", "The resistivity times λ is 17.9 × 10⁻¹⁶ Ω m² along a, 18.8 along b and 276 along c, with a harmonic mean of 26.7."]}, "run_times": {"this_property": ["r²SCAN single point with band energies, 5 runs (12 atoms, 192 k-points): from 12 s (bands at 187 k-points) to 33 s (bands at 320 k-points) on 16 vCPUs, summing to 89 s.", "BoltzTraP2, band interpolation and Boltzmann transport, 3 runs (12 atoms, 8 bands): from 3 s (72 irreducible k-points) to 3 s (376 irreducible k-points) on 4 vCPUs (AMD EPYC), summing to 9 s.", "Together these used 24 vCPU-minutes."]}}